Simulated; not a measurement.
{"title": "Fe dissolved in Ti₃SiC₂", "series": ["Fe in conducting carbides, between the sites", "Fe in conducting carbides, on a metal's site", "Fe in conducting carbides, on a non-metal's site", "Guests in Ti₃SiC₂, between the sites", "Guests in Ti₃SiC₂, on the C site", "Guests in Ti₃SiC₂, on the Si site", "Guests in Ti₃SiC₂, on the Ti site"], "method": "Plane-wave PAW DFT in our DFT code, in a neutral periodic cell of the ideal crystal, of fixed size, at 0 K, with no zero-point energy or spin–orbit coupling. The learned potential PET-OMat-S 1.0 proposed starting structures, and gives none of the values. r²SCAN relaxed them with quicker settings: a 2×2×2 k-mesh, a smearing of 0.2 eV, coarser grids, larger cores for a host's late metals, and plane waves that fade out around 390 eV. r²SCAN's energies are single points at those structures, on a 6×6×4 mesh (interpolated from a coarser one) with that cutoff at 510 eV and a search for lower electronic and magnetic states, and are extrapolated from a smearing of 0.1 eV to none. PBEsol, RPBE and optB86b-vdW gave single points on the coarse mesh, with spin only where r²SCAN has moments and with those structures stretched to each one's own lattice, and take r²SCAN's correction for the mesh.", "definitions": "A solution energy is that of putting one guest atom in the crystal, and is positive where that costs energy. The guest comes from body-centred cubic Fe, whose atoms' moments, in μB, are 2.6 in r²SCAN, 2.1 in PBEsol, 2.2 in RPBE and 2.1 in optB86b-vdW. A removed host atom joins its own pure element (hexagonal close-packed Ti; diamond-cubic Si; diamond), so energies for different sites aren't for one equilibrium. A relaxation volume is by how much the defect would swell the crystal at a fixed shape (which the bulk modulus also assumes), from the cell's pressure. The strain energy is roughly what that swelling would take off the solution energy, and hasn't been taken off.", "known_errors": "These solution energies haven't been checked against measurements. In tests, a final mesh 1.6 times as dense moved 9 solution energies by 0.03 eV on average (0.9% of their size, and 0.06 eV at most). Cells of twice the size moved 15 solution energies by 0.05 eV on average (1.4% of their size, and 0.19 eV at most). VASP in our DFT code's place moved 9 solution energies by 0.01 eV on average (0.3% of their size, and 0.03 eV at most).", "host": {"name": "Ti₃SiC₂", "structure": "layered MAX phase", "space_group": "P6_3/mmc (194)", "r²SCAN lattice constants, Å": [3.067, 3.067, 17.681], "r²SCAN bulk modulus, GPa": 193, "supercell": "192 sites, at least 12.27 Å from their images", "formation energy, eV per atom": {"r²SCAN": -0.97, "PBEsol": -0.93, "RPBE": -0.86, "optB86b-vdW": -0.93}, "r²SCAN mean Bader charges, e": {"Ti": 1.63, "Si": -1.05, "C": -1.92}}, "sites": {"on the Ti site": {"solution energy, eV": {"against pure Ti": {"r²SCAN": 2.67, "PBEsol": 2.35, "RPBE": 2.32, "optB86b-vdW": 2.39}}, "agreement": "r²SCAN, PBEsol, RPBE and optB86b-vdW put it from 2.32 to 2.67 eV, a spread of 13% of r²SCAN's value.", "in r²SCAN": {"guest's nearest atoms' distances, Å": {"C": [2.05, 2.05, 2.06], "Si": [2.63, 2.63, 2.63]}, "guest's Bader charge, e": 0.72, "guest's Bader volume, Å³": 10.4, "guest's moment, μB": 2.56, "relaxation volume, Å³": -4.1, "guest's moment in the other methods, μB": {"PBEsol": 1.36, "RPBE": 1.87, "optB86b-vdW": 1.52}, "those distances in the perfect crystal, Å": {"C": [2.09, 2.09, 2.09], "Si": [2.7, 2.7, 2.7]}, "guest's distance from the site, Å": 0.04, "largest move of a host atom, Å": 0.12, "strain energy of the fixed cell, eV": 0.0, "atoms around the guest (x y z from it, Å)": "C -1.53 0.88 1.05; C 0.00 -1.76 1.05; C 1.53 0.88 1.05; Si -1.43 -0.83 -2.04; Si 0.00 1.65 -2.04; Si 1.43 -0.83 -2.04; Ti -1.52 -0.88 2.33; Ti 0.00 1.76 2.33; Ti 1.52 -0.88 2.34; Ti -1.52 -2.63 -0.05; Ti 1.52 2.63 -0.05; Ti 3.04 0.00 -0.05; Ti 1.52 -2.64 -0.05; Ti -3.04 0.00 -0.05; Ti -1.52 2.63 -0.05", "each Wyckoff site's energy over the lowest, with the quicker settings, eV": [["2a", 1.37], ["4f", 0.0]]}}, "on the Si site": {"solution energy, eV": {"against pure Si": {"r²SCAN": 1.41, "PBEsol": 1.86, "RPBE": 1.39, "optB86b-vdW": 1.63}}, "agreement": "r²SCAN, PBEsol, RPBE and optB86b-vdW put it from 1.39 to 1.86 eV, a spread of 33% of r²SCAN's value.", "in r²SCAN": {"guest's nearest atoms' distances, Å": {"Ti": [2.73, 2.73, 2.74, 2.74, 2.74, 2.74], "Si": [2.82, 2.82, 2.83, 2.83, 2.83, 2.83]}, "guest's Bader charge, e": -0.55, "guest's Bader volume, Å³": 16.4, "guest's moment, μB": 2.65, "relaxation volume, Å³": 2.8, "those distances in the perfect crystal, Å": {"Ti": [2.7, 2.7, 2.7, 2.7, 2.7, 2.7], "Si": [3.07, 3.07, 3.07, 3.07, 3.07, 3.07]}, "guest's distance from the site, Å": 0.01, "largest move of a host atom, Å": 0.24, "strain energy of the fixed cell, eV": 0.0, "atoms around the guest (x y z from it, Å)": "Ti -1.50 0.87 -2.11; Ti -1.50 0.87 2.11; Ti 0.01 -1.74 -2.11; Ti 1.51 0.87 2.11; Ti 1.51 0.87 -2.11; Ti 0.01 -1.74 2.11; Si 1.42 2.44 0.00; Si -1.41 -2.45 0.00; Si -1.42 2.45 0.00; Si -2.83 0.00 0.00; Si 1.42 -2.45 0.00; Si 2.83 -0.01 0.00"}}, "on the C site": {"solution energy, eV": {"against pure C": {"r²SCAN": 5.47, "PBEsol": 4.74, "RPBE": 4.66, "optB86b-vdW": 4.76}}, "agreement": "r²SCAN, PBEsol, RPBE and optB86b-vdW put it from 4.66 to 5.47 eV, a spread of 15% of r²SCAN's value.", "in r²SCAN": {"guest's nearest atoms' distances, Å": {"Ti": [2.1, 2.1, 2.11], "Si": [2.55, 2.55, 2.55]}, "guest's Bader charge, e": -1.08, "guest's Bader volume, Å³": 15.6, "guest's moment, μB": 0.0, "relaxation volume, Å³": 11.4, "those distances in the perfect crystal, Å": {"Ti": [2.09, 2.09, 2.09, 2.19, 2.19, 2.19]}, "guest's distance from the site, Å": 1.13, "largest move of a host atom, Å": 0.35, "strain energy of the fixed cell, eV": 0.03, "atoms around the guest (x y z from it, Å)": "Ti -1.82 -1.06 -0.07; Ti 0.01 2.10 -0.07; Ti 1.82 -1.05 -0.06; Si 0.00 -1.62 -1.97; Si 1.40 0.81 -1.97; Si -1.40 0.81 -1.97; Ti -1.56 0.90 2.37; Ti 0.01 -1.81 2.37; Ti 1.57 0.90 2.37; C -3.11 0.00 1.13; C -1.55 2.69 1.13; C -1.55 -2.70 1.13; C 1.57 2.69 1.13; C 1.56 -2.70 1.13; C 3.12 0.00 1.13"}}, "added, as an interstitial": {"solution energy, eV": {"r²SCAN": 1.07, "PBEsol": 0.89, "RPBE": 0.91, "optB86b-vdW": 0.96}, "agreement": "r²SCAN, PBEsol, RPBE and optB86b-vdW put it from 0.89 to 1.07 eV, a spread of 17% of r²SCAN's value.", "in r²SCAN": {"form": "The guest lies off the sites, 1.02 Å from the nearest. Empty or shared site: Si (1.0 Å from the guest). An atom of Si lies off the sites, 2.19 Å from the guest.", "guest's nearest atoms' distances, Å": {"Si": [2.19, 2.28, 2.38, 2.67], "Ti": [2.49, 2.49, 2.71, 2.71]}, "guest's Bader charge, e": -0.75, "guest's Bader volume, Å³": 14.7, "guest's moment, μB": 1.58, "relaxation volume, Å³": 9.5, "guest's moment in the other methods, μB": {"PBEsol": 0.0, "RPBE": 0.97, "optB86b-vdW": 0.0}, "atoms around the guest (x y z from it, Å)": "Si 2.16 -0.37 0.00; Si -2.25 0.39 0.00; Si -0.62 -2.30 0.00; Ti -0.59 1.18 2.12; Ti -0.59 1.18 -2.12; Si -0.35 2.65 0.00; Ti 0.97 -1.48 -2.06; Ti 0.97 -1.48 2.06; Ti -2.08 -1.44 -2.04; Ti -2.08 -1.44 2.04; C -0.55 -0.59 3.19; C -0.55 -0.59 -3.19; Ti 2.52 1.20 2.03; Ti 2.52 1.20 -2.03", "strain energy of the fixed cell, eV": 0.02}}}, "run_times": ["r²SCAN relaxation of the perfect supercell, in our DFT code (192 atoms): 189 s on 16 vCPUs (AMD EPYC).", "r²SCAN single points at the full cutoff, on the fine mesh with a search for lower electronic states, and on the coarse mesh, in our DFT code (192 atoms): 57 s on one H200.", "single points in PBEsol, RPBE, optB86b-vdW, in our DFT code (192 atoms): 591 s on 8 vCPUs (AMD EPYC).", "relaxations of a reference crystal or molecule in each functional, in our DFT code, 10 runs (2 to 12 atoms): 5 to 91 s each on 8 vCPUs (AMD EPYC).", "a search for single sites' forms with the learned potential PET-OMat-S 1.0, which only proposes structures, 3 runs (192 atoms): 87 to 197 s each on 4 vCPUs (AMD EPYC).", "r²SCAN relaxations of one site, in our DFT code, 3 runs (192 atoms): 1,953 to 4,397 s each on 8 vCPUs (AMD EPYC 9755).", "r²SCAN single points at the full cutoff, on the fine mesh with a search for lower electronic states, and on the coarse mesh, in our DFT code, 8 runs (192 to 193 atoms): 51 to 79 s each on one H100.", "single points in PBEsol, RPBE, optB86b-vdW, in our DFT code, 4 runs (192 to 193 atoms): 15 to 216 s each on one H100.", "a search for forms and paths with the learned potential PET-OMat-S 1.0, which only proposes structures (193 atoms): 1,365 s on 8 vCPUs (AMD EPYC).", "a stretch of the search for the lowest path, which is many r²SCAN relaxations and elastic bands, in our DFT code (193 atoms): 2,553 s on one H100."]}